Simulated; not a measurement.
{"material": "amorphous Si₄₄Y₄₂La₁₄ oxynitride with 36% N", "family": "silicate, aluminate and oxynitride glasses", "design": {"Al": 0, "Mg": 0, "Sr": 0, "La": 14, "Y": 42, "Sc": 0, "Ta": 0, "Ti": 0, "nitrogen": 36}, "nominal_atomic_percent": {"Si": 17.9, "Y": 17.09, "La": 5.7, "O": 37.96, "N": 21.35}, "method": "One small cell of this glass, which a learned potential quenched from the melt. r²SCAN in the DFT code relaxed the atoms without spin, in a cell whose volume the potential had set, and HSE06 was run on the result. A gap lies between a cell's highest filled and lowest empty levels at Γ, so tail and defect states count. The formation energy is from the elements' crystals and O₂ and N₂ molecules, with no correction. The quench is many orders of magnitude faster than any real melt's, and the glass has no hydrogen or pores, so a deposited film may be denser or lighter. This composition may crystallise, unmix or lose nitrogen when it is really melted.", "check_against_measurements": "None of these values has been checked against measurements.", "atoms_in_the_cell": {"La": 5, "N": 17, "O": 31, "Si": 14, "Y": 14}, "shows_crystalline_order": false, "formation_energy_ev_per_atom": -2.708, "r2scan_gap_ev": 3.031, "hse06_gap_ev": 3.891, "relaxation": {"converged": true, "steps": 7, "energy_change_ev": -0.123, "largest_force_left_ev_per_angstrom": 0.069}, "structure_from_the_learned_potential": {"cubic_cell_side_angstrom": 10.367, "positions_angstrom": {"La": [[5.708, 2.23, 9.502], [9.127, 9.298, 5.15], [8.612, 1.08, 1.323], [4.37, 5.156, 6.48], [5.169, 3.273, 3.099]], "N": [[0.855, 5.66, 9.461], [10.086, 0.243, 7.89], [9.977, 7.212, 1.125], [9.285, 4.408, 0.935], [8.482, 7.648, 3.483], [7.8, 9.138, 0.959], [1.067, 4.69, 2.68], [4.128, 2.972, 7.312], [7.071, 5.205, 2.415], [1.184, 2.807, 0.366], [6.539, 4.747, 9.998], [3.443, 1.815, 9.754], [8.689, 6.338, 9.123], [3.214, 1.676, 2.193], [6.332, 9.364, 5.171], [5.039, 10.285, 0.623], [6.85, 2.653, 1.325]], "O": [[8.011, 1.458, 6.671], [8.071, 0.508, 3.659], [1.419, 9.226, 4.79], [5.568, 7.801, 1.779], [4.486, 0.075, 7.37], [5.372, 0.445, 3.198], [2.169, 1.001, 7.503], [3.171, 4.349, 4.29], [7.789, 1.089, 9.316], [5.584, 8.232, 9.598], [10.333, 2.311, 2.703], [10.028, 7.442, 6.661], [0.475, 1.467, 5.412], [7.931, 9.313, 7.719], [3.325, 1.224, 5.209], [2.309, 6.825, 3.592], [3.817, 5.233, 1.962], [1.9, 7.987, 8.298], [6.092, 4.954, 4.965], [1.823, 0.01, 0.587], [9.479, 4.54, 5.109], [2.802, 7.49, 0.238], [10.135, 9.518, 2.428], [3.275, 9.496, 2.788], [1.686, 5.263, 6.434], [6.24, 6.318, 7.735], [0.521, 3.011, 7.4], [4.041, 7.678, 6.085], [3.435, 5.642, 8.918], [7.899, 4.311, 7.635], [6.262, 2.01, 4.79]], "Si": [[0.621, 1.378, 7.06], [8.406, 0.55, 7.924], [0.38, 3.525, 1.625], [7.425, 4.239, 1.069], [3.649, 1.449, 6.811], [2.37, 1.634, 0.676], [9.769, 5.894, 0.023], [2.195, 6.683, 9.295], [2.605, 5.303, 3.05], [6.593, 0.461, 4.321], [7.296, 5.471, 8.658], [6.115, 8.933, 0.669], [4.227, 0.289, 2.05], [8.945, 8.355, 1.97]], "Y": [[9.964, 5.268, 7.354], [1.429, 0.674, 3.542], [6.358, 6.888, 3.633], [1.625, 8.229, 1.945], [4.881, 6.244, 0.311], [9.272, 5.598, 3.082], [9.801, 8.387, 8.638], [1.117, 3.644, 5.005], [4.049, 9.527, 4.896], [5.926, 8.493, 7.343], [3.292, 9.87, 9.324], [7.644, 3.393, 5.704], [1.788, 7.432, 5.922], [2.257, 3.532, 8.815]]}}, "structure_relaxed_by_dft": {"cubic_cell_side_angstrom": 10.367, "positions_angstrom": {"La": [[5.736, 2.247, 9.464], [9.126, 9.341, 5.158], [8.586, 1.089, 1.307], [4.376, 5.164, 6.478], [5.196, 3.313, 3.115]], "N": [[0.845, 5.681, 9.442], [10.086, 0.214, 7.864], [9.974, 7.205, 1.137], [9.286, 4.411, 0.935], [8.489, 7.659, 3.489], [7.781, 9.129, 0.968], [1.073, 4.66, 2.697], [4.088, 2.983, 7.271], [7.08, 5.213, 2.401], [1.182, 2.8, 0.355], [6.527, 4.774, 9.995], [3.461, 1.833, 9.757], [8.693, 6.326, 9.114], [3.207, 1.706, 2.199], [6.346, 9.377, 5.2], [5.031, 10.288, 0.643], [6.839, 2.661, 1.313]], "O": [[7.991, 1.391, 6.652], [8.068, 0.53, 3.678], [1.331, 9.175, 4.714], [5.546, 7.804, 1.801], [4.534, 0.11, 7.432], [5.372, 0.406, 3.217], [2.177, 0.976, 7.511], [3.188, 4.371, 4.292], [7.819, 1.083, 9.317], [5.575, 8.246, 9.618], [10.329, 2.31, 2.696], [10.018, 7.433, 6.663], [0.502, 1.446, 5.416], [7.935, 9.287, 7.751], [3.342, 1.143, 5.227], [2.351, 6.813, 3.583], [3.807, 5.2, 1.93], [1.902, 7.986, 8.284], [6.102, 4.92, 4.967], [1.843, 0.027, 0.61], [9.485, 4.526, 5.114], [2.777, 7.506, 0.243], [10.123, 9.532, 2.4], [3.242, 9.543, 2.799], [1.67, 5.283, 6.419], [6.246, 6.344, 7.714], [0.525, 2.995, 7.396], [4.031, 7.688, 6.103], [3.435, 5.68, 8.911], [7.862, 4.315, 7.62], [6.23, 2.004, 4.804]], "Si": [[0.637, 1.365, 7.069], [8.411, 0.523, 7.928], [0.38, 3.518, 1.617], [7.426, 4.243, 1.054], [3.656, 1.429, 6.82], [2.388, 1.66, 0.672], [9.777, 5.888, 0.025], [2.187, 6.696, 9.294], [2.612, 5.287, 3.036], [6.596, 0.472, 4.336], [7.284, 5.484, 8.649], [6.102, 8.939, 0.694], [4.22, 0.324, 2.062], [8.942, 8.365, 1.965]], "Y": [[9.953, 5.251, 7.355], [1.413, 0.667, 3.513], [6.385, 6.882, 3.631], [1.624, 8.23, 1.973], [4.873, 6.262, 0.317], [9.275, 5.606, 3.09], [9.823, 8.36, 8.624], [1.142, 3.64, 5.003], [4.082, 9.492, 4.851], [5.916, 8.51, 7.359], [3.317, 9.886, 9.372], [7.655, 3.355, 5.701], [1.775, 7.442, 5.922], [2.263, 3.541, 8.81]]}}, "run_times": ["a learned potential's quench at 7 K/ps in LAMMPS, 4 melts to a run, 4 runs (398 to 403 atoms): 3,595 to 3,731 s each on 4 vCPUs (AMD EPYC).", "a learned potential's quench of 6 small cells in LAMMPS (81 atoms): 271 s on 4 vCPUs (AMD EPYC).", "r²SCAN relaxation, 6 runs (79 to 81 atoms): 37 to 117 s each on 16 vCPUs (Intel Xeon).", "r²SCAN single point, 6 runs (79 to 81 atoms): 7 to 13 s each on 16 vCPUs (AMD EPYC, Intel Xeon).", "HSE06 single point, 6 runs (79 to 81 atoms): 31 to 40 s each on 16 vCPUs (Intel Xeon)."]}